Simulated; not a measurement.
{"material": "Fd-3m Ge(100) on P4mm BaTiO₃(100)", "family": "junctions of semiconductors and insulators", "design": {"substrate": "BaTiO3", "film": "Ge", "fit": 1}, "method": "One abrupt interface between two stoichiometric slabs in vacuum, at 0 K, with the film strained to the substrate. Indices are on the axes of each space group's standard setting. Each crystal was relaxed beforehand in r²SCAN+rVV10 in VASP. The learned potential PET-MAD ranked its faces and endings, and with D3 chose the arrangement, and but for magnetic metals and some other magnets set the film's thinning and inner displacements and each slab's far face, which DFT holds as they are. r²SCAN+rVV10 in our DFT code (PAW, 480 eV, dipole correction) relaxed up to 6 Å on each side of the interface, and the same atoms of each slab alone, for up to three pairs of endings. The values are those of the pair with the highest work of separation less the cost of its two cuts, which is the potential's less what the bare slabs gain in DFT. Band edges are those of the unstrained bulk crystals in HSE06, plus any spin–orbit shift from r²SCAN in VASP, lined up by the atoms' potentials in each slab's middle, and followed to the interface along any field there.", "check_against_measurements": {"summary": "The valence offsets were compared with published measurements on 103 pairs, whatever face was measured, and the conduction offsets on 40, many of them derived from measured gaps. They were 0.91 and 0.93 eV off (root mean square). Half of the valence offsets were within 0.38 eV, but 19 missed by over 1 eV, and the worst by 3.9 eV. Sorted afterwards, those with a face that is said to be made neutral by a partly filled plane, or with a warning of a field, did no better than predicting no change, and those with a gap of over 6 eV were about 1.2 eV off. The work and the dipole are unchecked. About a fifth of the library was added after this comparison: most of its magnets, ordered alloys and semimetals, every crystal of over 24 atoms, and those with Pr, Nd or a noble gas.", "properties": {"valence offset": {"bar": "missed, with a mean error in a change of 0.92 eV, against a bar of 0.35 and 1.76 for predicting no change", "least_change_taken_as_resolved": "0.95 eV"}, "conduction offset": {"bar": "missed, with a mean error in a change of 0.70 eV, against a bar of 0.35 and 1.42 for predicting no change", "least_change_taken_as_resolved": "0.95 eV"}}}, "known_limit": "Our DFT code often warns that a k-mesh, which is shifted off Γ, lacks the crystal's symmetry. For 107 bulk crystals with that warning, the HSE06 gaps were within 0.1 eV of VASP's. Its effect on the slabs is untested.", "warnings": ["Nothing tests how far the two crystals would react in time, or whether this interface could be grown. Other faces, endings or oxygen contents can give very different values."], "caution": "Some of these results are doubtful; see the notes after them.", "substrate": {"formula": "BaTiO3", "space_group": "P4mm", "lattice_lengths_A": [3.976, 3.976, 4.038], "face": "(100)", "cells_in_the_ending": 1, "outer_planes_before_relaxing": "TiO₂, BaO at 2.0 Å", "on_the_relaxed_bare_face": "each element's outermost atom lies at a depth of 0.0 Å for O, 0.1 Å for Ti and 1.9 Å for Ba", "hse06_gap_eV": 3.28, "r2scan_rvv10_gap_without_spin_orbit_coupling_eV": 2.21, "spin_orbit_coupling_included": true, "bare_ionisation_energy_eV": 7.45, "bare_electron_affinity_eV": 4.16}, "film": {"formula": "Ge", "space_group": "Fd-3m", "lattice_lengths_A": [5.658, 5.658, 5.658], "face": "(100)", "cells_in_the_ending": 1, "outer_planes_before_relaxing": "Ge, Ge at 1.4 Å, Ge at 2.8 Å", "note": "The lattice lengths are the unstrained crystal's, and the bare levels the strained film's.", "hse06_gap_eV": 0.67, "r2scan_rvv10_gap_without_spin_orbit_coupling_eV": 0.44, "spin_orbit_coupling_included": true, "bare_ionisation_energy_eV": 4.58, "bare_electron_affinity_eV": 3.91}, "fit": "1 cell of Ge(100) on 1 of BaTiO₃(100), with [01-1] along [010], in 16.1 Å² and 43 atoms; the film is strained by +0.9% and −0.6% in the plane and −0.1% along its normal", "values": {"valence_offset_eV": 3.16, "conduction_offset_eV": 0.54, "work_of_separation_J_per_m2": 1.58, "shortest_distance_across_A": 1.97, "interface_dipole_eV": 0.29, "alignment": "staggered (type II), with the lower conduction edge in BaTiO₃ and the higher valence edge in Ge"}, "standard_errors": {"valence_offset_eV": 0.2, "conduction_offset_eV": 0.2, "interface_dipole_eV": 0.2}, "definitions": {"valence_offset_eV": "The film's valence edge less the substrate's.", "conduction_offset_eV": "The film's conduction edge less the substrate's.", "work_of_separation_J_per_m2": "The energy to part the interface into two relaxed slabs, with the film still strained.", "shortest_distance_across_A": "The shortest distance between an atom of the substrate and one of the film.", "interface_dipole_eV": "How far joining raises the film's levels against the substrate's, from where a common vacuum level puts them.", "standard_errors": "Rough allowances for tied endings, a field in a slab, charge in r²SCAN's bands or a semimetal's gap on the k-mesh. They aren't statistical, and leave out the method's own error."}, "search": ["the learned potential PET-MAD, with D3's dispersion, relaxed 32 placings of 2 pairs of endings, and has a work of separation of 1.44 J/m² for this one", "BaTiO₃ ends, before relaxing and in one cell of its face, in TiO₂, BaO at 2.0 Å", "Ge ends, before relaxing and in one cell of its face, in Ge, Ge at 1.4 Å, Ge at 2.8 Å", "the far face of Ge, away from the interface, is capped with hydrogen, which the count of atoms includes"], "other_endings": ["in the same DFT with BaTiO₃ ending in BaO, TiO₂ at 2.0 Å, which ranks 0.26 J/m² behind: valence offset +3.28 eV, conduction offset +0.66 eV, dipole +4.03 eV and work of separation 1.31 J/m², with a bare ionisation energy of 3.83 eV for BaTiO₃ and Ge–O nearest across (its joined cell's furthest atom, of Ge, moved 0.89 Å; less sure, for charge in r²SCAN's own bands and states deep in a bare slab's gap)"], "bonding": "shortest distance across 1.97 Å (Ge–O, the film's atom first); contacts within 1.17 times their covalent radii and 0.7 Å of both atoms' shortest: Ge–O 6.2 per nm² at 1.97 Å, Ge–Ti 6.2 per nm² at 2.57 Å", "structure": {"cell_A": [[3.976, 0.0, 0.0], [0.0, 4.038, 0.0], [0.0, 0.0, 56.0]], "symbols": "Ba O Ti O O Ba O Ti O O Ba O Ti O O Ba O Ti O O Ba O Ti O O Ge Ge Ge Ge Ge Ge Ge Ge Ge Ge Ge Ge Ge Ge Ge Ge H H", "substrate_atoms": 25, "positions_from_the_learned_potential_A": [[0.01, 0.02, 7.16], [1.98, 1.97, 7.11], [2.0, 2.07, 9.01], [1.99, 3.97, 9.02], [3.97, 1.98, 9.02], [0.0, 0.01, 11.06], [1.99, 1.97, 11.05], [1.99, 2.09, 13.02], [1.99, 3.95, 13.02], [0.0, 1.97, 13.02], [0.0, 0.01, 15.01], [1.99, 1.97, 15.01], [1.99, 2.09, 17.0], [1.99, 3.95, 17.0], [0.0, 1.97, 17.0], [0.0, 0.01, 18.99], [1.99, 1.97, 18.99], [1.93, 2.08, 20.93], [2.0, 3.95, 20.99], [0.04, 1.97, 20.98], [3.94, 4.0, 22.97], [2.03, 2.0, 22.97], [1.85, 1.9, 24.89], [2.06, 0.03, 25.09], [0.08, 2.0, 24.92], [2.11, 2.07, 47.94], [0.12, 2.06, 46.56], [0.12, 0.04, 45.16], [2.11, 0.04, 43.73], [2.11, 2.05, 42.33], [0.12, 2.05, 40.9], [0.12, 0.04, 39.5], [2.11, 0.04, 38.08], [2.11, 2.05, 36.67], [0.12, 2.05, 35.25], [0.12, 0.04, 33.85], [2.11, 0.04, 32.42], [2.11, 2.06, 31.02], [0.12, 2.14, 29.59], [0.16, 0.12, 28.16], [2.15, 3.45, 26.93], [2.11, 0.88, 48.89], [2.11, 3.27, 48.87]], "relaxed_positions_A": [[0.01, 0.02, 7.16], [1.98, 1.97, 7.11], [2.0, 2.07, 9.01], [1.99, 3.97, 9.02], [3.97, 1.98, 9.02], [0.0, 0.01, 11.06], [1.99, 1.97, 11.05], [1.99, 2.09, 13.02], [1.99, 3.95, 13.02], [0.0, 1.97, 13.02], [0.0, 0.01, 15.01], [1.99, 1.97, 15.01], [1.99, 2.09, 17.0], [1.99, 3.95, 17.0], [0.0, 1.97, 17.0], [0.0, 0.01, 18.99], [1.99, 1.97, 18.99], [1.93, 2.08, 20.97], [2.0, 3.95, 20.98], [0.04, 1.97, 20.98], [3.95, 4.0, 22.99], [2.02, 2.0, 22.96], [1.86, 1.89, 24.91], [2.05, 0.01, 25.03], [0.08, 1.98, 24.92], [2.11, 2.11, 47.93], [0.12, 2.1, 46.55], [0.12, 0.08, 45.15], [2.11, 0.08, 43.72], [2.1, 2.1, 42.32], [0.11, 2.1, 40.9], [0.11, 0.08, 39.49], [2.1, 0.08, 38.07], [2.1, 2.1, 36.67], [0.11, 2.1, 35.24], [0.11, 0.08, 33.84], [2.1, 0.08, 32.42], [2.1, 2.1, 31.0], [0.11, 2.19, 29.57], [0.13, 0.18, 28.13], [2.12, 3.48, 26.91], [2.1, 0.92, 48.88], [2.1, 3.32, 48.86]], "largest_force_eV_per_A": 0.025}, "notes_on_the_results": {"warnings": ["Alone, the slab of Ge has states deep in its gap, as a face that isn't fully reconstructed does. Its bare levels, the dipole and the work may therefore be far from a real surface's, and so may the line-up where the crystals hardly bond.", "In r²SCAN's narrower gaps the two crystals' bands overlap, so charge that passes between them may make the offsets too small."]}, "run_times": ["structure search with the learned potential PET-MAD and D3 (43 atoms): 127 s on 16 vCPUs (AMD EPYC).", "r²SCAN+rVV10 potentials and edges of a bulk crystal in our DFT code, 2 runs (2 to 5 atoms): 3 to 7 s each on 16 vCPUs (AMD EPYC, Intel Xeon).", "HSE06 band edges of a bulk crystal in our DFT code, 2 runs (2 to 5 atoms): 4 to 14 s each on 16 vCPUs (AMD EPYC, Intel Xeon).", "r²SCAN+rVV10 relaxation of a slab in our DFT code, 5 runs (18 to 43 atoms): 23 to 118 s each on 16 vCPUs (AMD EPYC, Intel Xeon).", "r²SCAN+rVV10 single point of a slab in our DFT code, 5 runs (18 to 43 atoms): 17 to 62 s each on 16 vCPUs (AMD EPYC, Intel Xeon)."]}